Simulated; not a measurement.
{"formula": "MgCdP2O7", "space_group": "C2", "property": "band gap", "method": {"name": "HSE06, without phonons or spin–orbit coupling, but for the values that name the coupling", "program": "dft", "known_error": "In our tests on crystals other than halides to which it gave 4 to 6 eV, HSE06 missed 14 measured band gaps by 0.4 eV on average, nearly always too narrow, and 28 edges of absorption by as much, either way."}, "notes": ["Coordinates of k are in the reciprocal axes of the conventional cell."], "values": {"band_gap_eV": 5.77, "gap_type": "indirect", "valence_top_at": "zone-boundary point k = (0, 0, 0.5)", "conduction_bottom_at": "Γ", "least_direct_gap_eV": 6.25, "least_direct_gap_at": "Γ", "band_gap_with_spin_orbit_eV": 5.77}, "structure": {"cell": {"a": 6.637, "b": 8.513, "c": 4.538, "beta": 101.86}, "sites": [["Mg", "2a", 0, 0, 0], ["Cd", "2a", 0, 0.615, 0], ["P", "4c", 0.2127, 0.3222, 0.4118], ["O", "2b", 0, 0.3747, 0.5], ["O", "4c", 0.1327, 0.8173, 0.2908], ["O", "4c", 0.1886, 0.1672, 0.2457], ["O", "4c", 0.2464, 0.9594, 0.7858]], "relaxed_in": "r²SCAN", "starting_structure": "a guess, made by putting other elements into another crystal's structure, and relaxing or resizing it with learned potentials"}, "ground_state": {"method": "r²SCAN", "program": "dft", "energy_above_hull_meV_per_atom": 0, "band_gap_eV": 4.57, "magnetic_order": "none"}, "notes_on_the_results": {"notes": ["Spin–orbit coupling doesn't change the gap in r²SCAN on this structure, and so is taken not to change HSE06's."]}, "run_times": {"this_property": ["HSE06 single point with band energies (11 atoms, 48 k-points, bands at 3 k-points): 9 s on 16 vCPUs (AMD EPYC).", "r²SCAN+SOC single point with band energies (11 atoms, 80 k-points, with a search for the band edges over many further k-points): 21 s on 16 vCPUs (Intel Xeon).", "Together these used 8.0 vCPU-minutes.", "Of these, the runs added for a study of the band edges with spin–orbit coupling (methods run: r²SCAN+SOC) used 5.6 vCPU-minutes.", "A calculation may also rest on runs that weren't added for it."]}}